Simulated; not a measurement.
{"property": "nucleation of a metal on a surface: a small cluster, flat against heaped", "metal": "Al", "atoms": 5, "substrate": "TiN(111), with a full layer of O in the places of the next N", "series": ["Al clusters on TiN(111), with a full layer of O in the places of the next N, by the number of atoms", "Clusters of 5 atoms on TiN(111), with a full layer of O in the places of the next N, by the metal", "Clusters of 5 Al atoms, by the substrate"], "slab": "The slab was cut from the bulk crystal, with 7 atomic layers, of which 4 are Ti. The lowest 3 are held at the bulk's places. A held layer of O covers its back. Its cell has 108 atoms. The full, ordered layer is an idealised ending.", "method": "Plane-wave PAW DFT, with a dipole correction, a 3×3 k-mesh and 0.15 eV of Gaussian smearing, from which the energies are extrapolated to none. r²SCAN+rVV10 (cutoff 570 eV) chose the structures. RPBE (510 eV) and PBEsol (510 eV) relaxed those again wherever they give a value, with no wider search. All are on r²SCAN+rVV10's lattice. In the DFT code each final energy had a search for lower electronic states with collinear spins, which doesn't try every magnetic order. There is no spin–orbit, zero-point or thermal term, and no vibrations were calculated. The free atom is in each method's lowest state, which needn't be the real atom's.", "search": "The learned potentials PET-MAD-S v1.6.0 and PET-OMat-S v1.0.0 (with D3) and a third one relaxed 470 random, grown and altered starts, and any that split or came within 4.3 Å of its periodic image was dropped. r²SCAN+rVV10 at 450 eV on a 2×2 k-mesh shifted off Γ began to relax 20 of their low structures, and went on with 4, of which 2 had the full settings. A potential also chose some of the relaxations' steps, but every structure here ends on DFT's own forces (at most 0.06 eV/Å, or 0.08 in the other relaxed methods).", "definitions": "A cluster is heaped if an atom sits on top of others, or stands over 1.2 Å above one and clearly further from the slab, so an upright one counts. Any other is called flat, and can be tilted, puckered or even three-dimensional. Either may be a saddle. One under which a bond of the slab has parted counts apart, as reacted. Reactions, alloying and defects weren't searched for. But for their difference, the energies are of the lower of flat and heaped, and a positive binding is a gain.", "known_errors": "This method missed our own marks against measurements. In r²SCAN+rVV10, dimers' binding on metals had a median error of 47% (0.09 eV; always guessing the measured median gives 34%), too strong in 6 of 14, with the right sign in 10 of 11 changes over 0.1 eV. Lone atoms' binding, nearly all on metals, had a median error of 26% (0.53 eV; always guessing the measured median gives 15%), too strong in 21 of 26, with the right sign in 48 of 62 changes over 0.1 eV. Whether the flat cluster of six is the lower gave the observed wetting in 50 of 59 pairs, and wrongly said 'wets' in 9 and 'does not wet' in 0, while guessing that metals alone are wetted gets 50. No nitride, silica or passivated face was among these. A search of twice the effort from another seed, on 25 random pairs of this sort, ended over 0.1 eV lower for 8 of 129 structures and as much higher for 1 (by at most 1.2 eV, or 11% of that one's binding against free atoms). It found 6 forms that the first hadn't, and missed 3. With a denser mesh (and a metal one layer thicker) or a wider sheet, the binding per atom of 12 clusters of four against free atoms moved by at most 0.09 eV (2%). Heaped less flat moved by at most 0.11 eV (10% of its mean size), but for one case whose new search missed the lowest heap, by 2.0 eV.", "doubts": ["Some of these results are doubtful; see the notes after them."], "note": "Its flat form's atoms differ in height by 1.0 Å, so that form isn't a level layer.", "energies_eV": {"heaped less flat, for the whole cluster (positive if flat is lower)": {"r²SCAN+rVV10": -0.32, "RPBE": -0.36, "PBEsol": -0.23}, "binding per atom, against lone adatoms": {"r²SCAN+rVV10": -0.23, "RPBE": -0.13, "PBEsol": -0.16}, "binding of the last atom, against a lone adatom": {"r²SCAN+rVV10": -0.59, "RPBE": -0.49, "PBEsol": -0.49}, "energy per atom over the bulk metal": {"r²SCAN+rVV10": 0.23, "RPBE": 0.28, "PBEsol": 0.24}, "binding per atom, against free atoms": {"r²SCAN+rVV10": 3.5, "RPBE": 2.87, "PBEsol": 3.57}, "binding against two clusters, of 3 and 2 atoms": {"r²SCAN+rVV10": 0.03, "RPBE": 0.06, "PBEsol": -0.23}}, "agreement_on_the_sign": {"heaped less flat, for the whole cluster (positive if flat is lower)": "all 3 methods agree", "binding per atom, against lone adatoms": "all 3 methods agree"}, "structures_in_r²SCAN+rVV10": {"surface_cell_ang": [[10.35, 0.0], [-5.17, 8.96]], "flat": {"shape": "three-dimensional", "raised_atoms": 0, "distances_between_neighbours_ang": [2.54, 2.63, 2.66, 2.72], "each_atom's_nearest_in_the_slab_ang": ["O 2.03", "O 1.84, O 1.87, O 1.89", "O 1.82", "O 1.83, O 1.83, O 2.06", "O 1.87, O 1.88, O 1.98"], "heights_over_the_clean_slab's_highest_atom_but_H_ang": [2.16, 1.21, 1.83, 1.28, 1.28], "largest_move_of_a_slab_atom_but_H_ang": 0.4, "atoms'_Hirshfeld_moments_muB": [0.0, 0.0, 0.0, 0.0, 0.0], "moment_of_the_cell_muB": 0.0, "work_function_eV": 3.8, "binding_within_the_cluster_lifted_off_and_frozen_eV": 6.85, "binding_of_that_frozen_cluster_to_the_slab_eV": 10.35, "distance_to_its_periodic_image_ang": 4.9, "atoms_from_its_middle_ang": ["Al -0.95 -0.44 0.61", "Al 3.47 1.53 -0.34", "Al 1.66 -0.31 0.28", "Al -1.77 1.79 -0.28", "Al -2.42 -2.56 -0.27"], "nearest_slab_atoms_ang": ["O 1.79 -1.19 -1.31", "O -3.25 1.70 -1.35", "O -0.90 3.04 -1.29", "O 4.34 0.30 -1.40", "O 4.26 2.96 -1.25", "O -3.31 -1.39 -1.43", "O -0.94 -2.75 -1.42", "O 1.89 1.66 -1.37", "O -3.25 -4.04 -1.28", "O -0.88 0.24 -1.30", "Ti -2.55 -2.80 -2.76", "Ti 2.65 0.17 -2.66", "Ti -2.56 3.26 -2.56", "Ti 5.31 1.71 -2.55", "Ti 2.62 3.28 -2.51", "Ti -2.56 0.16 -2.60", "Ti 0.12 1.71 -2.56", "N 3.52 1.72 -3.70"]}, "heaped": {"shape": "three-dimensional", "raised_atoms": 1, "distances_between_neighbours_ang": [2.58, 2.58, 2.66, 2.7, 3.05, 3.46], "each_atom's_nearest_in_the_slab_ang": ["O 1.89, O 1.94", "O 1.86, O 1.87", "O 1.85, O 1.88, O 2.03", "O 3.00", "O 1.85, O 1.86, O 2.09"], "heights_over_the_clean_slab's_highest_atom_but_H_ang": [1.57, 1.39, 1.27, 3.12, 1.29], "largest_move_of_a_slab_atom_but_H_ang": 0.36, "bader_charge_e": 5.64, "atoms'_Hirshfeld_moments_muB": [0.1, 0.0, 0.0, 0.7, 0.0], "moment_of_the_cell_muB": 0.9, "work_function_eV": 4.52, "binding_within_the_cluster_lifted_off_and_frozen_eV": 7.63, "binding_of_that_frozen_cluster_to_the_slab_eV": 9.89, "distance_to_its_periodic_image_ang": 4.9, "atoms_from_its_middle_ang": ["Al -0.82 -0.93 -0.16", "Al -0.84 -3.62 -0.34", "Al 2.03 1.02 -0.46", "Al 0.23 0.96 1.39", "Al -0.60 2.57 -0.44"], "nearest_slab_atoms_ang": ["O -2.10 2.52 -1.51", "O 2.76 -0.30 -1.53", "O -2.21 -3.50 -1.58", "O 0.20 3.86 -1.52", "O 0.14 -4.76 -1.46", "O 2.78 2.37 -1.53", "O -2.10 -0.52 -1.48", "O 0.18 -1.88 -1.52", "O 0.35 1.11 -1.60", "Ti -1.48 -5.02 -2.75", "Ti -1.48 4.10 -2.72", "Ti 3.82 1.03 -2.72", "Ti -1.47 -1.96 -2.82", "Ti 1.14 -0.49 -2.81", "Ti -1.46 1.01 -2.78", "Ti 1.17 2.56 -2.84", "Ti 1.17 -3.43 -2.68"]}}, "lone_adatom": {"binding_against_the_free_atom_eV": {"r²SCAN+rVV10": 3.73, "RPBE": 3.01, "PBEsol": 3.74}, "in_r²SCAN+rVV10": {"each_atom's_nearest_in_the_slab_ang": ["O 1.86, O 1.86, O 1.86"], "heights_over_the_clean_slab's_highest_atom_but_H_ang": [1.17], "largest_move_of_a_slab_atom_but_H_ang": 0.23, "bader_charge_e": 1.81, "atoms'_Hirshfeld_moments_muB": [0.7], "moment_of_the_cell_muB": 0.9, "work_function_eV": 5.03}}, "free_atom's_unpaired_electrons": {"r²SCAN+rVV10": 1.0, "RPBE": 1.0, "PBEsol": 1.0}, "bulk_metal_cohesive_energy_eV": {"r²SCAN+rVV10": 3.74, "RPBE": 3.16, "PBEsol": 3.81}, "clean_slab_in_r²SCAN+rVV10": {"work_function_eV": 5.64}, "other_runs": "Those of the lone adatom, the clean slab and the other references are in this pair's record of two atoms, and each smaller cluster's in its own.", "notes_on_the_results": {"doubts": ["With 4 and 5 Al a learned potential gave a lower structure that came too near its periodic image, such as an endless chain, so a larger cell may hold a lower and longer shape."]}, "run_times": ["relaxations with a learned potential, and not DFT, 5 runs (113 atoms): 2 to 23 s each on one shared H100.", "search for a cluster's structures on the learned potential PET-MAD-S v1.6.0 (113 atoms): 417 s on 8 vCPUs (Intel Xeon).", "search for a cluster's structures on the learned potential PET-OMat-S v1.0.0 (113 atoms): 496 s on 8 vCPUs (AMD EPYC).", "r²SCAN+rVV10 points of a first look at a cluster, in the DFT code, 8 runs (113 atoms): 72 to 169 s each on 8 vCPUs (AMD EPYC, AMD EPYC 9755, Intel Xeon).", "r²SCAN+rVV10 points of a first look at a cluster (first steps chosen on PET-MAD-S v1.6.0, corrected to them), in the DFT code, 6 runs (113 atoms): 99 to 293 s each on 8 vCPUs (AMD EPYC, AMD EPYC 9755, Intel Xeon).", "r²SCAN+rVV10 points of a first look at a cluster (first steps chosen on PET-OMat-S v1.0.0, corrected to them), in the DFT code, 6 runs (113 atoms): 73 to 132 s each on 8 vCPUs (AMD EPYC, AMD EPYC 9755, Intel Xeon).", "r²SCAN+rVV10 points that relax a cluster (first steps chosen on PET-OMat-S v1.0.0, corrected to them), in the DFT code (113 atoms): 341 s on 8 vCPUs (Intel Xeon).", "r²SCAN+rVV10 points that relax a cluster, with the search for lower states, in the DFT code, 2 runs (113 atoms): 588 to 1,156 s each on 32 vCPUs (AMD EPYC, Intel Xeon).", "RPBE points that relax a cluster, with the search for lower states, in the DFT code, 2 runs (113 atoms): 345 to 349 s each on 32 vCPUs (AMD EPYC).", "PBEsol points that relax a cluster, with the search for lower states, in the DFT code, 2 runs (113 atoms): 307 to 426 s each on 32 vCPUs (AMD EPYC, AMD EPYC 9755).", "r²SCAN+rVV10 single points of a cluster lifted off its slab, with the search for lower states, in the DFT code, 2 runs (5 atoms): 185 to 268 s each on 8 vCPUs (AMD EPYC 9755)."]}